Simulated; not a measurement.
{"series": "Al2Sc (C15) with any excess held in solution", "what_changes": "the composition", "about": "These values are gathered from the members' own records, and the series may have further members that aren't given here. A pair of members is compared in the methods that have both. The methods disagree on it if two put it in opposite orders, each by more than any stated margin, and it's otherwise too close to tell if one is within that margin. Signs are counted likewise. A percentage is null where the mean size is within the margin. Agreement between methods doesn't show that they're right.", "quantities": [{"quantity": "the activation energy for carrying Al through the bulk, in the direction where it's least, in eV", "methods_and_checks": ["Plane-wave DFT, on the structures of each member's meta-GGA, which began from a learned potential's search. PBEsol and RPBE are single points. An activation energy is the slope of the net transport's Arrhenius plot at 300 °C, with dilute defects in equilibrium, and includes their formation. In a compound a tracer's can be lower. This method missed its lab check. The main method differed from the measured values of 12 energies of vacancies' formation and migration by 12% on average; 5 elements' activation energies of self-diffusion by 3% on average; 5 elements' diffusion coefficients at high temperatures by a factor of 6.9 on average (all too low); 7 tracers' activation energies in compounds by 27% on average (5 too high); and 4 tracers' diffusion coefficients in compounds by a factor of 110 on average (all too low). Those are in Al, Co, Cu, Mo, MoSi2, Ni2Si, Ni3Al, NiAl, TiAl and W, and we found no firm value for Ru, Rh or Ir. Only the compounds' tracers were outside our limits. Compounds were taken as exactly stoichiometric, though a slight excess of one element can move their energies by more than these misses."], "members": [{"member": "0.2 at.% more Sc", "r²SCAN": 1.7, "PBEsol": 1.51, "RPBE": 1.42}, {"member": "stoichiometric", "r²SCAN": 2.23, "PBEsol": 1.98, "RPBE": 1.88}, {"member": "0.2 at.% more Al", "r²SCAN": 2.74, "PBEsol": 2.45, "RPBE": 2.34}], "agreement": {"margin": 0.05, "all methods": {"on_each_member's_sign": {"agree": 3, "disagree": 0}, "on_each_pair's_order": {"agree": 3, "disagree": 0}}, "PBEsol against r²SCAN": {"on_each_member's_sign": {"agree": 3, "disagree": 0}, "on_each_pair's_order": {"agree": 3, "disagree": 0}, "mean_difference": -0.243, "mean_absolute_difference_as_percent_of_the_mean_size": 10.9, "mean_absolute_difference_in_changes_between_members_as_percent_of_their_mean_size": 9.6}, "RPBE against r²SCAN": {"on_each_member's_sign": {"agree": 3, "disagree": 0}, "on_each_pair's_order": {"agree": 3, "disagree": 0}, "mean_difference": -0.343, "mean_absolute_difference_as_percent_of_the_mean_size": 15.4, "mean_absolute_difference_in_changes_between_members_as_percent_of_their_mean_size": 11.5}}}, {"quantity": "the activation energy for carrying Sc through the bulk, in the direction where it's least, in eV", "methods_and_checks": ["Plane-wave DFT, on the structures of each member's meta-GGA, which began from a learned potential's search. PBEsol and RPBE are single points. An activation energy is the slope of the net transport's Arrhenius plot at 300 °C, with dilute defects in equilibrium, and includes their formation. In a compound a tracer's can be lower. This method missed its lab check. The main method differed from the measured values of 12 energies of vacancies' formation and migration by 12% on average; 5 elements' activation energies of self-diffusion by 3% on average; 5 elements' diffusion coefficients at high temperatures by a factor of 6.9 on average (all too low); 7 tracers' activation energies in compounds by 27% on average (5 too high); and 4 tracers' diffusion coefficients in compounds by a factor of 110 on average (all too low). Those are in Al, Co, Cu, Mo, MoSi2, Ni2Si, Ni3Al, NiAl, TiAl and W, and we found no firm value for Ru, Rh or Ir. Only the compounds' tracers were outside our limits. Compounds were taken as exactly stoichiometric, though a slight excess of one element can move their energies by more than these misses."], "members": [{"member": "0.2 at.% more Sc", "r²SCAN": 1.73, "PBEsol": 1.53, "RPBE": 1.45}, {"member": "stoichiometric", "r²SCAN": 2.94, "PBEsol": 3.01, "RPBE": 2.66}, {"member": "0.2 at.% more Al", "r²SCAN": 1.88, "PBEsol": 2.06, "RPBE": 1.74}], "agreement": {"margin": 0.05, "all methods": {"on_each_member's_sign": {"agree": 3, "disagree": 0}, "on_each_pair's_order": {"agree": 3, "disagree": 0}}, "PBEsol against r²SCAN": {"on_each_member's_sign": {"agree": 3, "disagree": 0}, "on_each_pair's_order": {"agree": 3, "disagree": 0}, "mean_difference": 0.0167, "mean_absolute_difference_as_percent_of_the_mean_size": 6.9, "mean_absolute_difference_in_changes_between_members_as_percent_of_their_mean_size": 31.4}, "RPBE against r²SCAN": {"on_each_member's_sign": {"agree": 3, "disagree": 0}, "on_each_pair's_order": {"agree": 3, "disagree": 0}, "mean_difference": -0.233, "mean_absolute_difference_as_percent_of_the_mean_size": 10.7, "mean_absolute_difference_in_changes_between_members_as_percent_of_their_mean_size": 11.6}}}, {"quantity": "the activation energy for carrying whole formula units through the bulk, in the direction where it's least, in eV", "methods_and_checks": ["Plane-wave DFT, on the structures of each member's meta-GGA, which began from a learned potential's search. PBEsol and RPBE are single points. An activation energy is the slope of the net transport's Arrhenius plot at 300 °C, with dilute defects in equilibrium, and includes their formation. In a compound a tracer's can be lower. This method missed its lab check. The main method differed from the measured values of 12 energies of vacancies' formation and migration by 12% on average; 5 elements' activation energies of self-diffusion by 3% on average; 5 elements' diffusion coefficients at high temperatures by a factor of 6.9 on average (all too low); 7 tracers' activation energies in compounds by 27% on average (5 too high); and 4 tracers' diffusion coefficients in compounds by a factor of 110 on average (all too low). Those are in Al, Co, Cu, Mo, MoSi2, Ni2Si, Ni3Al, NiAl, TiAl and W, and we found no firm value for Ru, Rh or Ir. Only the compounds' tracers were outside our limits. Compounds were taken as exactly stoichiometric, though a slight excess of one element can move their energies by more than these misses."], "members": [{"member": "0.2 at.% more Sc", "r²SCAN": 1.73, "PBEsol": 1.53, "RPBE": 1.45}, {"member": "stoichiometric", "r²SCAN": 2.94, "PBEsol": 3.01, "RPBE": 2.66}, {"member": "0.2 at.% more Al", "r²SCAN": 2.74, "PBEsol": 2.23, "RPBE": 2.33}], "agreement": {"margin": 0.05, "all methods": {"on_each_member's_sign": {"agree": 3, "disagree": 0}, "on_each_pair's_order": {"agree": 3, "disagree": 0}}, "PBEsol against r²SCAN": {"on_each_member's_sign": {"agree": 3, "disagree": 0}, "on_each_pair's_order": {"agree": 3, "disagree": 0}, "mean_difference": -0.213, "mean_absolute_difference_as_percent_of_the_mean_size": 10.5, "mean_absolute_difference_in_changes_between_members_as_percent_of_their_mean_size": 47.9}, "RPBE against r²SCAN": {"on_each_member's_sign": {"agree": 3, "disagree": 0}, "on_each_pair's_order": {"agree": 3, "disagree": 0}, "mean_difference": -0.323, "mean_absolute_difference_as_percent_of_the_mean_size": 13.1, "mean_absolute_difference_in_changes_between_members_as_percent_of_their_mean_size": 10.7}}}]}